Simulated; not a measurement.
{"material": "amorphous Ge₃₅Ga₁₀Si₈Te₄₇", "family": "chalcogenide glasses", "design": {"Ge": 35, "As": 0, "Sb": 0, "Si": 8, "Ga": 10, "chalcogens": {"Te": 100}}, "nominal_atomic_percent": {"Ge": 35, "Ga": 10, "Si": 8, "Te": 47.0}, "method": "One small cell of this glass, which a learned potential quenched from the melt. r²SCAN-D3 in the DFT code relaxed the atoms without spin, in a cell whose volume the potential had set, and HSE06 was run on the result. A gap lies between a cell's highest filled and lowest empty levels at Γ. The gap without tail states leaves about four orbitals per hundred atoms out of each band. The formation energy is from the elements' crystals, with no correction. The quench is many orders of magnitude faster than any real melt's, and the glass has no hydrogen or pores, so a deposited film may be denser or lighter. This composition may crystallise or unmix when it is really melted. In tests r²SCAN-D3 lowered the potential's resting cells by 20 to 75 meV/atom, so the potential's structures are approximate.", "check_against_measurements": "None of these values has been checked against measurements.", "atoms_in_the_cell": {"Ga": 8, "Ge": 28, "Si": 7, "Te": 38}, "shows_crystalline_order": false, "formation_energy_ev_per_atom": 0.013, "r2scan_gap_ev": 0.598, "r2scan_gap_without_tail_states_ev": 1.257, "hse06_gap_ev": 0.857, "hse06_gap_without_tail_states_ev": 1.551, "relaxation": {"converged": true, "steps": 28, "energy_change_ev": -4.369, "largest_force_left_ev_per_angstrom": 0.052}, "structure_from_the_learned_potential": {"cubic_cell_side_angstrom": 13.6, "positions_angstrom": {"Ga": [[4.27, 5.347, 4.579], [9.253, 9.646, 10.299], [0.756, 4.0, 13.013], [7.532, 5.987, 5.882], [13.283, 11.172, 5.476], [1.034, 1.448, 4.85], [9.772, 10.049, 2.802], [5.238, 7.839, 8.431]], "Ge": [[10.338, 13.202, 10.843], [7.939, 9.758, 4.454], [7.492, 8.137, 12.895], [9.914, 5.495, 0.254], [1.1, 1.222, 10.697], [3.965, 12.034, 8.208], [1.6, 9.012, 8.654], [13.508, 12.056, 2.148], [2.336, 11.226, 2.195], [13.286, 3.025, 6.241], [6.036, 5.261, 10.925], [3.444, 10.399, 12.123], [3.613, 7.278, 0.924], [6.145, 12.952, 7.026], [7.65, 8.279, 8.93], [1.83, 4.872, 9.566], [11.679, 1.896, 7.855], [7.321, 12.051, 5.102], [0.194, 7.49, 12.3], [8.915, 2.221, 4.108], [6.903, 0.054, 1.334], [12.824, 0.633, 3.316], [6.755, 12.905, 12.206], [12.23, 6.605, 7.14], [10.351, 5.964, 11.343], [3.913, 3.866, 10.526], [3.754, 9.448, 3.995], [1.794, 7.171, 10.354]], "Si": [[0.295, 3.503, 10.754], [1.039, 0.071, 12.859], [7.555, 12.671, 8.917], [6.065, 8.622, 3.489], [9.147, 13.415, 4.368], [5.307, 1.59, 4.133], [11.561, 4.105, 4.894]], "Te": [[6.895, 2.65, 2.368], [11.362, 13.22, 5.611], [1.896, 12.613, 5.52], [8.334, 5.754, 9.538], [11.542, 3.811, 10.044], [5.663, 9.323, 1.074], [12.918, 9.371, 7.396], [12.026, 6.505, 4.451], [9.83, 11.608, 8.525], [5.203, 5.456, 7.166], [5.856, 11.152, 10.142], [9.429, 12.659, 1.953], [9.312, 3.909, 6.193], [3.157, 2.904, 3.802], [13.274, 0.023, 8.884], [9.758, 8.183, 0.812], [3.632, 1.3, 9.974], [12.778, 12.016, 13.209], [12.989, 5.829, 0.624], [2.538, 7.086, 3.547], [3.715, 9.468, 6.952], [4.395, 7.561, 10.967], [5.317, 12.677, 3.415], [1.106, 5.18, 7.031], [6.942, 5.462, 13.4], [7.969, 1.074, 10.42], [3.334, 12.766, 0.04], [0.661, 1.86, 0.983], [8.805, 8.236, 6.494], [1.714, 11.155, 10.178], [6.003, 1.9, 6.521], [3.366, 4.176, 13.117], [6.644, 6.108, 3.358], [8.987, 11.286, 12.381], [11.114, 2.834, 2.72], [11.566, 8.248, 10.718], [12.453, 9.892, 3.268], [1.659, 9.153, 0.359]]}}, "structure_relaxed_by_dft": {"cubic_cell_side_angstrom": 13.6, "positions_angstrom": {"Ga": [[5.131, 4.43, 4.125], [9.275, 10.072, 10.16], [0.817, 4.136, 12.94], [7.961, 5.854, 6.056], [13.159, 11.151, 5.539], [0.973, 1.314, 4.933], [9.873, 9.965, 3.034], [5.31, 7.911, 8.296]], "Ge": [[10.237, 0.474, 9.971], [8.152, 9.601, 4.776], [7.838, 8.288, 12.839], [10.546, 5.829, 0.39], [0.974, 1.194, 10.543], [3.498, 12.037, 8.641], [1.648, 8.927, 8.809], [13.413, 12.286, 2.022], [2.364, 11.814, 2.151], [13.285, 2.866, 6.441], [5.869, 5.562, 11.123], [3.498, 10.623, 12.449], [4.253, 6.87, 0.523], [5.575, 12.857, 6.9], [7.648, 8.512, 8.984], [2.035, 4.85, 9.558], [11.574, 1.975, 8.138], [7.37, 11.866, 5.455], [0.224, 8.53, 12.453], [8.292, 2.248, 4.286], [6.638, 12.541, 1.33], [12.676, 0.701, 3.425], [6.786, 13.251, 11.986], [12.353, 6.501, 7.178], [9.686, 6.872, 11.79], [4.194, 3.686, 10.544], [4.128, 8.762, 3.804], [1.747, 7.156, 10.604]], "Si": [[0.393, 3.528, 10.694], [0.828, 0.253, 12.761], [7.044, 13.028, 8.766], [6.479, 8.188, 3.811], [8.952, 13.402, 4.477], [5.011, 1.152, 3.812], [11.518, 3.964, 5.111]], "Te": [[6.602, 1.768, 1.93], [11.335, 13.238, 5.556], [1.783, 12.488, 5.653], [8.19, 5.927, 9.774], [11.576, 3.73, 10.166], [5.948, 9.275, 1.567], [12.953, 9.285, 7.443], [12.049, 6.333, 4.494], [9.357, 12.008, 8.237], [5.575, 5.551, 7.133], [5.786, 11.352, 10.29], [9.308, 12.463, 2.11], [9.482, 3.778, 6.686], [2.764, 2.011, 3.129], [12.97, 13.435, 9.068], [10.071, 8.577, 0.775], [3.306, 1.047, 9.418], [12.744, 12.005, 13.109], [13.27, 6.238, 0.401], [3.342, 6.285, 3.028], [3.502, 9.178, 6.955], [4.347, 7.876, 10.872], [5.23, 12.13, 3.666], [1.202, 5.046, 6.983], [6.884, 5.732, 13.59], [7.412, 1.612, 9.978], [3.197, 13.196, 13.474], [13.437, 2.043, 0.598], [9.17, 8.168, 6.77], [1.563, 10.993, 10.506], [5.906, 1.792, 6.095], [3.435, 4.167, 13.184], [7.699, 5.967, 3.441], [9.145, 11.838, 12.12], [10.954, 2.71, 2.937], [11.288, 8.392, 10.386], [12.58, 10.013, 3.21], [2.087, 9.312, 0.802]]}}, "run_times": ["a learned potential's quench at 0.5 K/ps in LAMMPS, 4 melts to a run, 4 runs (400 atoms): 7,460 to 10,237 s each on 4 vCPUs (AMD EPYC).", "a learned potential's quench of 6 small cells in LAMMPS (79 atoms): 319 s on 4 vCPUs (AMD EPYC).", "r²SCAN-D3 relaxation, 6 runs (79 to 81 atoms): 158 to 381 s each on 16 vCPUs (AMD EPYC).", "r²SCAN-D3 single point, 6 runs (79 to 81 atoms): 10 to 16 s each on 16 vCPUs (AMD EPYC, Intel Xeon).", "HSE06 single point, 6 runs (79 to 81 atoms): 21 to 51 s each on 16 vCPUs (AMD EPYC)."]}